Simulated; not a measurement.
{"material": "P3₁21 Se(10-10) on R-3m Ba₂PCl(10-11)", "family": "junctions of semiconductors and insulators", "design": {"substrate": "Ba2PCl", "film": "Se", "fit": 1}, "method": "Our DFT code. r²SCAN+rVV10 with PAW at 480 eV and a dipole correction, on two stoichiometric slabs that meet at one interface, in vacuum. A metal's slab is about 12 Å thick, and another's about 18 to 22 Å, or less in the densest crystals. The learned potential PET-MAD, with D3, thins the strained film, relaxes each slab's far face, and searches the placings of a few stored endings. It moves a magnetic metal, and some other magnets, only as a whole, and those thin as a usual metal does. For up to three pairs of endings, DFT then relaxes up to 6 Å on each side of the interface, with the rest of the film rigid, and the same atoms of each slab alone. The values are those of the pair with the highest work of separation less the cost of its two cuts, which is the potential's less what the bare slabs gain in DFT. Band edges are the unstrained bulk crystals' in HSE06, plus spin–orbit shifts from r²SCAN in VASP where an element is as heavy as Cu (in a magnet, only with Se, Br, Te or I). They are lined up by the atoms' potentials in each slab's middle, and followed to the interface along any field there. Where a metal's carriers enter r²SCAN's own bands, they are read just behind the relaxed atoms. The crystals were relaxed once beforehand in VASP's r²SCAN+rVV10, and PET-MAD ranked their faces.", "check_against_measurements": {"summary": "The valence offsets were compared with published measurements on 103 pairs, whatever face was measured, and the conduction offsets on 40, many of them derived from measured gaps. They were 0.91 and 0.93 eV off (root mean square). Half of the valence offsets were within 0.38 eV, but 19 missed by over 1 eV, and the worst by 3.9 eV. Sorted afterwards, those with a face that is said to be made neutral by a partly filled plane, or with a warning of a field, did no better than predicting no change, and those with a gap of over 6 eV were about 1.2 eV off. The work and the dipole are unchecked. About a fifth of the library was added after this comparison: most of its magnets, ordered alloys and semimetals, every crystal of over 24 atoms, and those with Pr, Nd or a noble gas.", "properties": {"valence offset": {"bar": "missed, with a mean error in a change of 0.92 eV, against a bar of 0.35 and 1.76 for predicting no change", "least_change_taken_as_resolved": "0.95 eV"}, "conduction offset": {"bar": "missed, with a mean error in a change of 0.70 eV, against a bar of 0.35 and 1.42 for predicting no change", "least_change_taken_as_resolved": "0.95 eV"}}}, "known_limit": "Our DFT code often warns that a k-mesh, which is shifted off Γ, lacks the crystal's symmetry. For 107 bulk crystals with that warning, the HSE06 gaps were within 0.1 eV of VASP's. Its effect on the slabs is untested.", "no_result": "In the learned potential PET-MAD the two crystals' atoms mix at once, so the search found no abrupt interface.", "run_times": ["HSE06 band edges of a bulk crystal in our DFT code, 2 runs (3 to 4 atoms): 12 to 13 s each on 16 vCPUs (AMD EPYC, Intel Xeon).", "r²SCAN+rVV10 potentials and edges of a bulk crystal in our DFT code, 2 runs (3 to 4 atoms): 6 to 14 s each on 16 vCPUs (AMD EPYC, Intel Xeon)."]}